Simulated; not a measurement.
{"reaction": "TaI5 + Al(CH3)3 → Ta(CH3)I4 + Al(CH3)2I", "what": "Exchange of ligands in the gas: I on Ta changes places with CH3 on the Al of Al(CH3)3.", "about": "One reaction of two uncharged molecules in the gas. The first is a precursor for atomic layer or chemical vapour deposition, a fragment of one or the product of its earlier exchanges, and the other a co-reactant, etchant, by-product or radical that it may meet. Such reactions run where doses overlap, and are only analogues of those on a surface. The reaction was listed by rule, so the same pair may react faster in another way, and its molecules may never have been made. Each is taken as a monomer, though some, such as BH3 and many of Al's, dimerise. Formulas show which atoms are joined, and no multiple bonds.", "method": {"program": "PySCF 2.15.1, in Gaussian basis sets with density fitting. Elements beyond Kr have scalar-relativistic core potentials, and lighter ones no relativity.", "search": "The learned potential OrbMol-v2 searched each molecule's shapes, conformers and spins. It sought the path from random guesses with the bonds half made, and by drawing the free molecules together, and followed each saddle down on both sides. Isomers of one complex are taken to interconvert freely.", "structures": "The lowest few forms of each molecule and the lowest path's saddles were relaxed in ωB97X-D3(BJ), in def2-TZVP with def2-SVP on C and H. So were that path's intermediates, and the reactants' complex and the deepest one where the potential binds them by over 34 kJ/mol, in one whole spin. That functional also gave the harmonic vibrations (by finite differences), the dipoles, the Mayer bond orders and the Hirshfeld charges, whose free atoms are spherical, spin-restricted Hartree–Fock ones.", "energies": "Single points on those structures in def2-TZVPD, with no counterpoise correction. ωB97M-V is the main method, and each molecule has the spin that is lowest in it. Open shells are unrestricted, and so is a singlet saddle, pair's complex or molecule with a partly filled d shell, where ωB97X-D3(BJ) finds that lower. Those states were tested for stability only in that functional, from which the others start. The d⁰ molecules of Cr, Ru and Os were tested too, unless a doubt says otherwise, but are taken as open shells only where all four functionals prefer that by 8 kJ/mol or more, since exact exchange favours it. Other singlet molecules are restricted and untested. r²SCAN has no exact exchange, and usually puts barriers too low. Spin–orbit coupling is left out, but for the levels of free O, OH and halogen atoms, which are from separate first-order PBE0 runs in our DFT code.", "CCSD(T)": "On restricted Hartree–Fock orbitals with a frozen core, in def2-TZVPP, plus MP2's change on going to def2-QZVPP. It isn't extrapolated to a complete basis. Transition metals' outer s and p shells, and the d shells of Ga to Br and In to I, are correlated in these valence bases with no counterpoise correction, which overbinds their saddles and complexes (by up to 26 kJ/mol, or 39%, in a few tests in MP2).", "thermal_terms": "Ideal gases at 1 bar, of rigid rotors with unscaled harmonic vibrations, each in one conformer. The entropy of modes under about 100 cm⁻¹ is damped by Grimme's formula. All the methods share these terms.", "rates": "Transition-state theory from the free reactants over each saddle, with Eckart's tunnelling. That is in series with their meeting, as hard spheres 5 Å across, and with the products' parting, by detailed balance with such a meeting (or for a single product, with its falling apart at kT/h). They're forward rates, in the limit of high pressure, with any complex in a steady state. An error of 10 kJ/mol changes one eightfold at 300 °C. The shared entropies' error can be tenfold too, and isn't in the spread."}, "known_errors": ["Against measurements on small molecules, ωB97M-V missed three of our five marks. Its reaction enthalpies are off by 7 kJ/mol on average (8%) in 27 cases with no transition metal, which passed, and by 20 (24%) in 14 with one, which missed. Its 16 rates of abstraction are off threefold on average, which passed. Its 12 other rates are off twentyfold, and their changes between like cases by 106%, which missed. The worst are its only two of transition metals: Ti(NMe2)4 with NH3 is ten million times too slow, for no known reason, and Fe(CO)4 with H2, which changes spin, 20,000 times too fast. Its 20 activation energies are off by 7 kJ/mol (42%), which missed. In that order CCSD(T), which lacks that Ti case, is off by 6%, 16%, elevenfold, eightfold and 21%. Four more cases have no calculated rate. Nearly all the rates are of silanes and germanes, and none is of Mo, W, Ru, Rh or Ir, nor of an exchange between centres, a silylation, an addition to an oxo or a transfer of O.", "In 47 random cases with a rate, most of them small, a separate search from other random starts gave one over ten times higher in 1 (2%), by 300,000 times, and over ten times lower in 2.", "DFT refines only the potential's lowest saddle for a stage, unless that fails. "], "molecules": {"TaI5": {"spin": "singlet", "reacting_bonds": ["Ta–I 2.61 Å, order 1.26"], "charges_e": ["Ta +0.34"], "dipole_D": 0.01, "symmetry_number": 6}, "Al(CH3)3": {"spin": "singlet", "reacting_bonds": ["Al–C 1.96 Å, order 1.05"], "dipole_D": 0.01, "symmetry_number": 6}, "Ta(CH3)I4": {"spin": "singlet", "reacting_bonds": ["Ta–C 2.14 Å, order 1.13"], "charges_e": ["Ta +0.43"], "dipole_D": 0.84, "symmetry_number": 2}, "Al(CH3)2I": {"spin": "singlet", "reacting_bonds": ["Al–I 2.47 Å, order 1.13"], "charges_e": ["Al +0.53"], "dipole_D": 2.25, "symmetry_number": 2}}, "reaction_enthalpy_at_298_K_kJ_mol": {"ωB97M-V": -41.2, "PW6B95-D3(BJ)": -25.7, "PBE0-D3(BJ)": -32.0, "r²SCAN-D4": -33.8, "CCSD(T)": -32.5, "range": "15.5 kJ/mol, 47% of their mean size", "signs": "agree"}, "of_which_zero_point_kJ_mol": 2.9, "reaction_entropy_at_298_K_J_mol_K": 20.8, "ωB97M-V_reaction_free_energy_at_1_bar_kJ_mol": {"100 °C": -49.3, "200 °C": -51.9, "300 °C": -54.5, "400 °C": -57.3}, "paths": [{"whole_spin": "singlet", "tries": 64, "path": "The lowest found. A lower one may exist.", "stages": [{"no_saddle_in_DFT": "On the potential the free reactants can fall together into an intermediate with both the old and the new bonds with no barrier. ωB97X-D3(BJ) single points at 26 places on that approach, from +12 to -87 kJ/mol over those molecules in their lowest spins, rise by 6 kJ/mol, so there may be a barrier of up to about that, but a search from their top found no saddle of this reaction."}, {"no_barrier": "On the potential the free products can fall together into an intermediate with both the old and the new bonds with no barrier. ωB97X-D3(BJ) single points at 16 places on that approach, from +7 to -67 kJ/mol over those molecules in their lowest spins, show none over 4 kJ/mol, though one between two of them wouldn't show, and that functional and basis tend to bind more than ωB97M-V does."}], "lowest_complexes_found": [{"what": "the products' complex", "enthalpy_over_the_free_reactants_at_298_K_kJ_mol": {"ωB97M-V": -110.2, "PW6B95-D3(BJ)": -106.3, "PBE0-D3(BJ)": -103.1, "r²SCAN-D4": -82.4, "range": "27.8 kJ/mol, 28% of their mean size", "signs": "agree"}, "entropy_at_298_K_J_mol_K": -184.3, "parting": ["Ta–I 2.88 Å, order 0.72", "Al–C 3.93 Å, order 0.00"], "forming": ["Ta–C 2.17 Å, order 1.14", "Al–I 2.64 Å, order 0.59"], "other_bonds_between_the_two": ["I–Al 2.64 Å, order 0.59"], "charge_on_the_first_reactants_atoms_e": 0.15}, {"what": "an intermediate with both the old and the new bonds", "enthalpy_over_the_free_reactants_at_298_K_kJ_mol": {"ωB97M-V": -63.0, "PW6B95-D3(BJ)": -72.5, "PBE0-D3(BJ)": -66.1, "r²SCAN-D4": -47.9, "range": "24.6 kJ/mol, 39% of their mean size", "signs": "agree"}, "entropy_at_298_K_J_mol_K": -193.8, "parting": ["Ta–I 2.85 Å, order 0.74", "Al–C 2.12 Å, order 0.53"], "forming": ["Ta–C 2.38 Å, order 0.68", "Al–I 2.59 Å, order 0.55"], "other_bonds_between_the_two": ["Ta–H 2.27 Å, order 0.14"], "charge_on_the_first_reactants_atoms_e": 0.09}]}], "rates": {"no_saddle": "The methods enter only by the reaction's free energy, so their agreement says nothing of the rate's error.", "°C": [100, 200, 300, 400], "log10_rate_constant_cm3_per_molecule_and_s": {"hard spheres": [-9.6, -9.5, -9.5, -9.4]}, "ωB97M-V_log10_chance_per_collision": [0.0, 0.0, 0.0, 0.0], "ωB97M-V_limited_at_300_°C_by": "the reactants' meeting, so this is only a ceiling, and the need to line up can make the real rate far lower"}, "doubts": ["Some of these results are doubtful; see the notes after them."], "notes_on_the_results": {"doubts": ["A stage of the singlet path has no saddle in DFT, and its rate takes that stage to be no bottleneck."]}, "run_times": ["search over shapes, conformers and spins, with the learned potential OrbMol-v2, 4 runs (6 to 13 atoms): 20 to 30 s each on 4 vCPUs (AMD EPYC).", "ωB97X-D3(BJ) relaxations and vibrations, and single points in four functionals, in PySCF, 2 runs (6 to 9 atoms): 996 to 1,069 s each on 8 vCPUs (AMD EPYC).", "ωB97X-D3(BJ) relaxations and vibrations, and single points in four functionals, in PySCF, 2 runs (10 to 13 atoms): 277 to 320 s each on 4 vCPUs (AMD EPYC).", "search for a reaction's path, with the learned potential OrbMol-v2 (19 atoms): 286 s on 16 vCPUs (Intel Xeon).", "ωB97X-D3(BJ) single points along a path, and a saddle search from its top, in PySCF (19 atoms): 15,786 s on 16 vCPUs (AMD EPYC).", "ωB97X-D3(BJ) single points along a path, in PySCF (19 atoms): 897 s on 16 vCPUs (Intel Xeon).", "ωB97X-D3(BJ) relaxation of a complex, its vibrations, and single points in four functionals, in PySCF, 2 runs (19 atoms): 3,928 to 4,379 s each on 16 vCPUs (Intel Xeon).", "CCSD(T) in a triple-zeta basis, and MP2 in that and a quadruple-zeta one, in PySCF, 2 runs (6 to 9 atoms): 2,814 to 3,998 s each on 32 vCPUs (AMD EPYC).", "CCSD(T) in a triple-zeta basis, and MP2 in that and a quadruple-zeta one, in PySCF, 2 runs (10 to 13 atoms): 258 to 398 s each on 8 vCPUs (AMD EPYC)."]}